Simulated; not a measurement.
{"formula": "Zn4B6O12Te", "space_group": "I-43m", "property": "Raman spectrum", "method": {"name": "harmonic modes at Γ, from force constants, Born charges and Raman tensors by perturbation theory in r²SCAN, with Placzek's formula for a powder's areas at 532 nm and 300 K, off resonance", "program": "The DFT code, with our own scripts for the modes, their symmetries and their areas", "known_error": "In our tests on 40 insulators, half of 110 measured Raman lines were met within 1.4%, and nine in ten within 7%; the line of largest area was the one that is measured strongest in 8 of 10 crystals (whose spectra we took from memory), and no efficiency was set against a measured one."}, "notes": ["Strongest means of largest area. Widths aren't calculated, and a narrow line may stand taller.", "Only a few kinds of bond are examined in naming a mode's motion, so it may also stretch others.", "Stability away from Γ wasn't calculated.", "The values leave out spin–orbit coupling.", "The remaining notes are on the crystal's structure and ground state.", "The gap in r²SCAN is typically 20 to 30% too narrow, by our tests.", "With spin–orbit coupling a gap in r²SCAN is usually too narrow, so it needn't be nearer the real one than the gap without."], "structure": {"cell": {"a": 7.751}, "sites": [["Zn", "8c", 0.1872, 0.1872, 0.1872], ["B", "12d", 0.25, 0.5, 0], ["O", "24g", 0.145, 0.145, 0.4334], ["Te", "2a", 0, 0, 0]], "relaxed_in": "r²SCAN", "starting_structure": "a guess, made by putting other elements into another crystal's structure, and relaxing or resizing it with learned potentials"}, "values": {"lines_allowed_by_symmetry": 18, "strongest_line_cm-1": 194, "strongest_line_percent_of_area": 27, "strongest_line_efficiency_1e-9_per_cm_per_sr": 21, "total_efficiency_1e-9_per_cm_per_sr": 78, "lines": [{"frequency_cm-1": 100, "symmetry": "T2", "area_percent_of_strongest": 20, "kinetic_energy_and_motion": "Zn 48%, Te 40%"}, {"frequency_cm-1": 181, "symmetry": "T2", "area_percent_of_strongest": 44, "kinetic_energy_and_motion": "O 68%, Zn 26%"}, {"frequency_cm-1": 188, "symmetry": "E", "area_percent_of_strongest": 36, "kinetic_energy_and_motion": "Zn 98%"}, {"frequency_cm-1": 194, "symmetry": "A1", "area_percent_of_strongest": 100, "kinetic_energy_and_motion": "Zn 96%"}, {"frequency_cm-1": 222, "symmetry": "T2", "area_percent_of_strongest": 60, "kinetic_energy_and_motion": "Zn 54%, Te 39%"}, {"frequency_cm-1": 279, "symmetry": "T2", "area_percent_of_strongest": 14, "kinetic_energy_and_motion": "O 71%, Zn 22%"}, {"frequency_cm-1": 376, "symmetry": "A1", "area_percent_of_strongest": 6, "kinetic_energy_and_motion": "O 97%"}, {"frequency_cm-1": 402, "symmetry": "E", "area_percent_of_strongest": 21, "kinetic_energy_and_motion": "O 91%"}, {"frequency_cm-1": 446, "symmetry": "T2", "area_percent_of_strongest": 1, "kinetic_energy_and_motion": "O 86%"}, {"frequency_cm-1": 610, "symmetry": "T2", "area_percent_of_strongest": 7, "kinetic_energy_and_motion": "O 78%, B 20%"}, {"frequency_cm-1": 676, "symmetry": "A1", "area_percent_of_strongest": 25, "kinetic_energy_and_motion": "O 99%"}, {"frequency_cm-1": 688, "symmetry": "E", "area_percent_of_strongest": 6, "kinetic_energy_and_motion": "O 96%"}, {"frequency_cm-1": 695, "symmetry": "T2", "area_percent_of_strongest": 2, "kinetic_energy_and_motion": "O 70%, B 29%"}, {"frequency_cm-1": 806, "symmetry": "E", "area_percent_of_strongest": 3, "kinetic_energy_and_motion": "O 52%, B 48%"}, {"frequency_cm-1": 858, "symmetry": "T2", "area_percent_of_strongest": 2, "kinetic_energy_and_motion": "O 52%, B 48%; stretches B–O"}, {"frequency_cm-1": 986, "symmetry": "T2", "area_percent_of_strongest": 5, "kinetic_energy_and_motion": "B 85%; stretches B–O"}, {"frequency_cm-1": 1024, "symmetry": "T2", "area_percent_of_strongest": 22, "kinetic_energy_and_motion": "B 83%, O 17%; stretches B–O"}, {"frequency_cm-1": 1068, "symmetry": "E", "area_percent_of_strongest": "<1", "kinetic_energy_and_motion": "O 60%, B 40%; stretches B–O"}], "optical_modes_by_where_symmetry_allows_them": {"Raman": "3A1 + 5E", "Raman and infrared": "10T2", "neither Raman nor infrared": "2A2 + 7T1"}, "mean_electronic_permittivity": 3.5}, "ground_state": {"method": "r²SCAN", "program": "dft", "energy_above_hull_meV_per_atom": 1, "magnetic_order": "none"}, "notes_on_the_results": {"notes": ["In the vibration at 194 cm⁻¹, with the largest move of an atom taken as 0.1 Å, the first-order changes of length include +0.02 Å for Zn–O (1.96 Å long) and −0.10 Å for Zn–Te (2.51 Å long).", "Polar modes are given at their transverse frequencies, with only the Raman area that is scattered within about 15 cm⁻¹ of those. Their longitudinal and oblique waves scatter at other frequencies, up to 1118 cm⁻¹, and are left out of the lines, the total and the shares."]}, "run_times": {"this_property": ["r²SCAN DFPT Γ-point phonons, permittivity and Born charges with their ground state (23 atoms, 4×4×4 k-mesh, further k-points of its own for the field's response): 59 s on 16 vCPUs (Intel Xeon).", "r²SCAN DFPT Raman tensors and χ⁽²⁾ with their ground state (23 atoms, 3×3×3 k-mesh, further k-points of its own for the field's response): 42 s on 16 vCPUs (Intel Xeon).", "Together these used 27 vCPU-minutes."]}}